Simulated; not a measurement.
{"title": "Rh dissolved in ordered Ta₄N₃", "series": ["Guests in ordered Ta₄N₃, between the sites", "Guests in ordered Ta₄N₃, on the N site", "Guests in ordered Ta₄N₃, on the Ta site", "Rh in conducting nitrides, between the sites", "Rh in conducting nitrides, on a metal's site", "Rh in conducting nitrides, on a non-metal's site"], "method": "Plane-wave PAW DFT in our DFT code, in a neutral periodic cell of the ideal crystal, of fixed size, at 0 K, with no zero-point energy or spin–orbit coupling. The learned potential PET-MAD-S 1.6 proposed starting structures, and gives none of the values. r²SCAN relaxed them with quicker settings: a 2×2×2 k-mesh, a smearing of 0.2 eV, coarser grids, larger cores for a host's late metals, and plane waves that fade out around 390 eV. r²SCAN's energies are single points at those structures, on a 6×6×6 mesh (interpolated from a coarser one) with that cutoff at 510 eV and a search for lower electronic and magnetic states, and are extrapolated from a smearing of 0.1 eV to none. PBEsol, RPBE and optB86b-vdW gave single points on the coarse mesh, with spin only where r²SCAN has moments and with those structures stretched to each one's own lattice, and take r²SCAN's correction for the mesh. Tantalum has 13 valence electrons.", "definitions": "A solution energy is that of putting one guest atom in the crystal, and is positive where that costs energy. The guest comes from face-centred cubic Rh. A removed host atom joins its own pure element (body-centred cubic Ta; N₂ gas), so energies for different sites aren't for one equilibrium. A relaxation volume is by how much the defect would swell the crystal at a fixed shape (which the bulk modulus also assumes), from the cell's pressure. The strain energy is roughly what that swelling would take off the solution energy, and hasn't been taken off.", "known_errors": "These solution energies haven't been checked against measurements. In tests, a final mesh 1.6 times as dense moved 9 solution energies by 0.03 eV on average (0.9% of their size, and 0.06 eV at most). Cells of twice the size moved 15 solution energies by 0.05 eV on average (1.4% of their size, and 0.19 eV at most). VASP in our DFT code's place moved 9 solution energies by 0.01 eV on average (0.3% of their size, and 0.03 eV at most).", "host": {"name": "ordered Ta₄N₃", "structure": "Nb₄N₃ type, which is rock salt with ordered vacancies on a quarter of the nitrogen sites", "space_group": "I4/mmm (139)", "r²SCAN lattice constants, Å": [4.381, 4.381, 8.578], "r²SCAN bulk modulus, GPa": 324, "supercell": "112 sites, at least 12.26 Å from their images", "formation energy, eV per atom": {"r²SCAN": -1.06, "PBEsol": -1.1, "RPBE": -0.75, "optB86b-vdW": -1.09}, "r²SCAN mean Bader charges, e": {"Ta": 1.41, "N": -1.89}}, "sites": {"on the Ta site": {"solution energy, eV": {"against pure Ta": {"r²SCAN": 1.67, "PBEsol": 2.24, "RPBE": 1.57, "optB86b-vdW": 1.97}}, "agreement": "r²SCAN, PBEsol, RPBE and optB86b-vdW put it from 1.57 to 2.24 eV, a spread of 40% of r²SCAN's value.", "in r²SCAN": {"guest's nearest atoms' distances, Å": {"N": [2.47, 2.48, 2.48, 2.48], "Ta": [2.57, 2.57, 2.57, 2.57, 3.06]}, "guest's Bader charge, e": -0.56, "guest's Bader volume, Å³": 16.1, "guest's moment, μB": 0.0, "relaxation volume, Å³": 2.6, "those distances in the perfect crystal, Å": {"N": [2.2, 2.2, 2.2, 2.2, 2.3]}, "guest's distance from the site, Å": 0.87, "largest move of a host atom, Å": 0.13, "strain energy of the fixed cell, eV": 0.01, "atoms around the guest (x y z from it, Å)": "N 0.00 -2.24 1.05; N 2.24 0.00 1.05; N -2.24 0.00 1.05; N 0.00 2.25 1.05; Ta 0.00 -2.32 -1.11; Ta 2.32 0.00 -1.11; Ta -2.32 0.00 -1.11; Ta 0.00 2.32 -1.11; Ta 0.00 0.01 -3.06; Ta 2.15 -2.14 1.16; Ta -2.15 -2.14 1.16; Ta 2.15 2.15 1.16; Ta -2.15 2.15 1.16; N 0.00 0.00 3.28; N -2.20 -2.19 -1.13; N 2.20 -2.19 -1.13; N -2.20 2.20 -1.13; N 2.20 2.20 -1.13", "each Wyckoff site's energy over the lowest, with the quicker settings, eV": [["4c", 0.99], ["4e", 0.0]]}}, "on the N site": {"solution energy, eV": {"against pure N": {"r²SCAN": 6.74, "PBEsol": 6.96, "RPBE": 5.84, "optB86b-vdW": 6.71}}, "agreement": "r²SCAN, PBEsol, RPBE and optB86b-vdW put it from 5.84 to 6.96 eV, a spread of 17% of r²SCAN's value.", "in r²SCAN": {"guest's nearest atoms' distances, Å": {"Ta": [2.38, 2.38, 2.38, 2.39, 2.49, 2.49]}, "guest's Bader charge, e": -1.65, "guest's Bader volume, Å³": 17.3, "guest's moment, μB": 0.0, "relaxation volume, Å³": 14.9, "those distances in the perfect crystal, Å": {"Ta": [2.19, 2.19, 2.19, 2.19, 2.3, 2.3]}, "guest's distance from the site, Å": 0.0, "largest move of a host atom, Å": 0.19, "strain energy of the fixed cell, eV": 0.17, "atoms around the guest (x y z from it, Å)": "Ta -2.38 0.00 0.00; Ta 0.00 2.38 0.00; Ta 0.00 -2.38 0.00; Ta 2.39 0.00 0.00; Ta 0.00 0.00 2.49; Ta 0.00 0.00 -2.49; N -2.21 0.00 2.19; N -2.21 0.00 -2.19; N 0.00 2.21 2.19; N 0.00 2.21 -2.19; N 0.00 -2.21 -2.19; N 0.00 -2.21 2.19; N 2.21 0.00 -2.19; N 2.21 0.00 2.19", "each Wyckoff site's energy over the lowest, with the quicker settings, eV": [["2a", 0.0], ["4d", 0.34]]}}, "added, as an interstitial": {"solution energy, eV": {"r²SCAN": 4.66, "PBEsol": 4.54, "RPBE": 4.41, "optB86b-vdW": 4.41}, "agreement": "r²SCAN, PBEsol, RPBE and optB86b-vdW put it from 4.41 to 4.66 eV, a spread of 5% of r²SCAN's value.", "in r²SCAN": {"form": "The guest lies off the sites, 1.99 Å from the nearest.", "guest's nearest atoms' distances, Å": {"Ta": [2.33, 2.33, 2.46, 2.46, 2.46, 2.46]}, "guest's Bader charge, e": -1.43, "guest's Bader volume, Å³": 16.5, "guest's moment, μB": 0.0, "relaxation volume, Å³": 16.1, "atoms around the guest (x y z from it, Å)": "Ta 0.00 0.00 -2.33; Ta 0.00 0.00 2.33; Ta -2.46 0.00 0.00; Ta 0.00 2.46 0.00; Ta 0.00 -2.46 0.00; Ta 2.46 0.00 0.00; N -2.21 0.00 2.14; N 0.00 2.21 2.14; N -2.21 0.00 -2.14; N 0.00 -2.21 -2.14; N 0.00 2.21 -2.14; N 2.21 0.00 -2.14; N 2.21 0.00 2.14; N 0.00 -2.21 2.14; N 2.20 -2.20 0.00; N -2.20 -2.20 0.00; N -2.20 2.20 0.00; N 2.20 2.20 0.00", "strain energy of the fixed cell, eV": 0.2}}}, "notes_on_the_results": {"doubts": ["In r²SCAN this ideal crystal would gain by forming vacancies at any chemical potentials, so a real one probably differs from it, and nothing is given for an equilibrium."]}, "run_times": ["r²SCAN relaxation of the perfect supercell, in our DFT code (112 atoms): 73 s on 16 vCPUs (AMD EPYC).", "r²SCAN single points at the full cutoff, on the fine mesh with a search for lower electronic states, and on the coarse mesh, in our DFT code (112 atoms): 1,028 s on 16 vCPUs (AMD EPYC).", "single points in PBEsol, RPBE, optB86b-vdW, in our DFT code (112 atoms): 108 s on 8 vCPUs (AMD EPYC).", "relaxations of a reference crystal or molecule in each functional, in our DFT code, 8 runs (1 to 7 atoms): 5 to 128 s each on 8 vCPUs (AMD EPYC).", "a search for single sites' forms with the learned potential PET-MAD-S 1.6, which only proposes structures, 2 runs (112 atoms): 259 to 375 s each on 4 vCPUs (AMD EPYC).", "r²SCAN relaxations of one site, in our DFT code, 2 runs (112 atoms): 987 to 1,085 s each on 8 vCPUs (AMD EPYC 9755).", "r²SCAN single points at the full cutoff, on the fine mesh with a search for lower electronic states, and on the coarse mesh, in our DFT code, 7 runs (112 to 113 atoms): 36 to 48 s each on one H100.", "single points in PBEsol, RPBE, optB86b-vdW, in our DFT code, 3 runs (112 to 113 atoms): 10 to 42 s each on one H100.", "a search for forms and paths with the learned potential PET-MAD-S 1.6, which only proposes structures, 2 runs (113 atoms): 1,613 to 2,443 s each on 8 vCPUs (AMD EPYC).", "a stretch of the search for the lowest path, which is many r²SCAN relaxations and elastic bands, in our DFT code, 3 runs (113 atoms): 507 to 814 s each on one H100.", "a search for forms and paths with the learned potential PET-OMat-S 1.0, which only proposes structures (113 atoms): 3,824 s on 8 vCPUs (AMD EPYC)."]}